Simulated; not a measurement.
{"series": "Adsorption of the compounds MMe3 on fluorinated MgO(111), with 13.1 bridging F per nm²", "what_changes": "the central atom M", "about": "These values are gathered from the members' own records, and the series may have further members that aren't given here. A pair of members is compared in the methods that have both. The methods disagree on it if two put it in opposite orders, each by more than any stated margin, and it's otherwise too close to tell if one is within that margin. Signs are counted likewise. A percentage is null where the mean size is within the margin. Agreement between methods doesn't show that they're right.", "quantities": [{"quantity": "adsorption energy, in eV", "methods_and_checks": ["Plane-wave PAW DFT, with one adsorbate in a periodic slab's cell. A learned potential proposed the poses, r²SCAN+rVV10 relaxed the best, and the other functionals took its lowest structure, which they relaxed again on metals and left as it was elsewhere, so another form may be lower in them. Each value is for the lowest structure found in which the adsorbate stays whole, counted from the clean slab and the free adsorbate, and is negative for binding. A member that reacted in every start, or in effect in its lowest structure, is missing. Reactions weren't searched for and no barrier was calculated, so a member with no remark on a lower product may be only metastable too. Members can also differ in their cell, as each one's coverage shows, and unlike surfaces in their slab's thickness and in how fully they're ended."], "members": [{"member": "AlMe3", "note": "1.1 per nm²; Al partly bonded to the surface's F at 2.47 Å; counted from the monomer, though its vapour can be largely dimers; its class is unchecked against measurements", "r²SCAN+rVV10": -0.46, "rev-vdW-DF2": -0.35, "RPBE-D3": -0.52, "HSE06-D3": -0.64, "ωB97M-V": -0.47}, {"member": "GaMe3", "note": "1.1 per nm²; no bond to the surface; its class is unchecked against measurements", "r²SCAN+rVV10": -0.42, "rev-vdW-DF2": -0.33, "RPBE-D3": -0.5, "HSE06-D3": -0.6, "ωB97M-V": -0.43}, {"member": "InMe3", "note": "1.1 per nm²; no bond to the surface; its class is unchecked against measurements", "r²SCAN+rVV10": -0.47, "rev-vdW-DF2": -0.35, "RPBE-D3": -0.55, "HSE06-D3": -0.68, "ωB97M-V": -0.47}], "agreement": {"margin": 0.05, "all methods": {"on_each_member's_sign": {"agree": 3, "disagree": 0}, "on_each_pair's_order": {"agree": 0, "disagree": 0, "too_close_to_tell": 3}}, "rev-vdW-DF2 against r²SCAN+rVV10": {"on_each_member's_sign": {"agree": 3, "disagree": 0}, "on_each_pair's_order": {"agree": 0, "disagree": 0, "too_close_to_tell": 3}, "mean_difference": 0.107, "mean_absolute_difference_as_percent_of_the_mean_size": 23.7, "mean_absolute_difference_in_changes_between_members_as_percent_of_their_mean_size": null}, "RPBE-D3 against r²SCAN+rVV10": {"on_each_member's_sign": {"agree": 3, "disagree": 0}, "on_each_pair's_order": {"agree": 0, "disagree": 0, "too_close_to_tell": 3}, "mean_difference": -0.0733, "mean_absolute_difference_as_percent_of_the_mean_size": 16.3, "mean_absolute_difference_in_changes_between_members_as_percent_of_their_mean_size": null}, "HSE06-D3 against r²SCAN+rVV10": {"on_each_member's_sign": {"agree": 3, "disagree": 0}, "on_each_pair's_order": {"agree": 0, "disagree": 0, "too_close_to_tell": 3}, "mean_difference": -0.19, "mean_absolute_difference_as_percent_of_the_mean_size": 42.2, "mean_absolute_difference_in_changes_between_members_as_percent_of_their_mean_size": null}, "ωB97M-V against r²SCAN+rVV10": {"on_each_member's_sign": {"agree": 3, "disagree": 0}, "on_each_pair's_order": {"agree": 0, "disagree": 0, "too_close_to_tell": 3}, "mean_difference": -0.00667, "mean_absolute_difference_as_percent_of_the_mean_size": 1.5, "mean_absolute_difference_in_changes_between_members_as_percent_of_their_mean_size": null}}}]}